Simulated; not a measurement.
{"material": "amorphous La₅₀Si₂₈Al₂₂ oxide", "family": "silicate, aluminate and oxynitride glasses", "design": {"Al": 22, "Mg": 0, "Sr": 0, "La": 50, "Y": 0, "Sc": 0, "Ta": 0, "Ti": 0, "nitrogen": 0}, "nominal_atomic_percent": {"La": 18.94, "Si": 10.61, "Al": 8.33, "O": 62.12}, "method": "One small cell of this glass, which a learned potential quenched from the melt. r²SCAN in the DFT code relaxed the atoms without spin, in a cell whose volume the potential had set, and HSE06 was run on the result. A gap lies between a cell's highest filled and lowest empty levels at Γ, so tail and defect states count. The formation energy is from the elements' crystals and O₂ and N₂ molecules, with no correction. The quench is many orders of magnitude faster than any real melt's, and the glass has no hydrogen or pores, so a deposited film may be denser or lighter. This composition may crystallise or unmix when it is really melted.", "check_against_measurements": "None of these values has been checked against measurements.", "atoms_in_the_cell": {"Al": 6, "La": 16, "O": 51, "Si": 9}, "shows_crystalline_order": false, "formation_energy_ev_per_atom": -3.411, "r2scan_gap_ev": 4.335, "hse06_gap_ev": 5.417, "relaxation": {"converged": true, "steps": 15, "energy_change_ev": -0.191, "largest_force_left_ev_per_angstrom": 0.053}, "structure_from_the_learned_potential": {"cubic_cell_side_angstrom": 10.663, "positions_angstrom": {"Al": [[1.513, 8.129, 3.296], [0.774, 10.367, 4.509], [2.41, 5.86, 5.1], [6.561, 9.82, 5.908], [4.453, 3.584, 4.477], [8.482, 1.845, 5.041]], "La": [[10.375, 3.727, 10.016], [3.95, 5.69, 7.91], [8.789, 7.104, 10.404], [2.025, 5.194, 1.86], [5.409, 7.045, 4.064], [5.223, 1.673, 7.308], [1.409, 2.738, 6.053], [7.29, 0.23, 10.484], [0.255, 10.297, 0.583], [9.077, 5.097, 3.064], [9.404, 7.247, 6.056], [2.987, 9.091, 6.825], [8.522, 9.446, 3.321], [4.251, 8.218, 0.642], [4.065, 0.206, 3.593], [10.042, 0.022, 7.411]], "O": [[6.828, 9.93, 7.698], [3.755, 0.137, 8.456], [7.555, 0.325, 5.092], [6.383, 4.6, 7.647], [2.327, 9.289, 4.4], [0.398, 3.554, 3.604], [10.356, 5.296, 1.127], [4.923, 10.615, 0.223], [7.176, 2.702, 6.127], [4.99, 8.887, 2.762], [0.171, 8.313, 9.979], [8.284, 4.542, 9.561], [2.523, 9.852, 10.66], [3.662, 6.982, 5.653], [1.128, 6.628, 4.179], [2.08, 4.948, 6.532], [6.579, 8.5, 10.004], [0.668, 8.24, 7.419], [9.517, 0.685, 9.573], [8.261, 5.159, 5.669], [1.378, 0.291, 6.197], [3.854, 3.317, 8.412], [8.032, 7.633, 8.062], [6.603, 2.441, 9.217], [0.159, 2.06, 1.393], [5.791, 4.976, 10.09], [9.768, 1.98, 6.277], [2.395, 7.485, 1.93], [1.297, 2.581, 8.536], [5.198, 2.479, 3.307], [4.72, 5.827, 1.679], [2.207, 4.25, 10.346], [4.873, 10.29, 5.699], [8.949, 7.17, 3.737], [2.523, 7.249, 8.959], [10.008, 9.473, 5.301], [7.305, 6.173, 1.447], [3.794, 2.393, 5.554], [10.641, 6.024, 8.853], [3.247, 4.749, 3.952], [6.972, 8.291, 5.206], [9.818, 1.12, 3.766], [8.75, 9.338, 0.972], [0.337, 9.391, 2.87], [6.6, 3.717, 1.55], [1.626, 1.172, 3.571], [5.685, 4.679, 5.167], [3.036, 1.779, 10.437], [7.014, 1.045, 2.005], [7.883, 2.939, 3.657], [5.216, 7.762, 7.862]], "Si": [[6.071, 5.19, 1.055], [6.82, 4.033, 9.164], [6.994, 4.301, 6.118], [6.699, 2.482, 2.625], [6.614, 8.391, 8.371], [0.312, 2.037, 3.004], [3.568, 0.281, 10.071], [2.627, 2.984, 9.409], [0.884, 7.383, 8.826]]}}, "structure_relaxed_by_dft": {"cubic_cell_side_angstrom": 10.663, "positions_angstrom": {"Al": [[1.53, 8.142, 3.271], [0.763, 10.401, 4.443], [2.381, 5.906, 5.112], [6.511, 9.876, 5.857], [4.464, 3.683, 4.549], [8.485, 1.868, 5.094]], "La": [[10.355, 3.716, 10.028], [3.939, 5.71, 7.841], [8.81, 7.102, 10.372], [1.987, 5.183, 1.902], [5.267, 7.081, 3.95], [5.196, 1.734, 7.358], [1.344, 2.766, 6.118], [7.303, 0.18, 10.542], [0.225, 10.299, 0.546], [9.017, 5.041, 3.044], [9.711, 7.046, 6.137], [2.922, 9.228, 6.72], [8.59, 9.303, 3.422], [4.21, 8.142, 0.456], [4.092, 0.229, 3.387], [9.825, 10.653, 7.289]], "O": [[6.74, 9.927, 7.652], [3.618, 0.215, 8.374], [7.781, 0.255, 5.275], [6.395, 4.608, 7.641], [2.365, 9.328, 4.337], [0.433, 3.544, 3.62], [10.354, 5.291, 1.144], [4.933, 10.525, 0.004], [7.083, 2.69, 6.072], [4.872, 8.902, 2.569], [0.225, 8.206, 10.106], [8.296, 4.644, 9.55], [2.517, 9.819, 10.61], [3.608, 7.042, 5.681], [1.11, 6.669, 4.195], [1.951, 5.049, 6.541], [6.698, 8.47, 9.944], [0.851, 8.232, 7.547], [9.462, 0.523, 9.529], [8.37, 5.045, 5.714], [1.313, 0.34, 6.121], [3.832, 3.381, 8.509], [8.12, 7.716, 7.922], [6.665, 2.477, 9.231], [0.004, 2.061, 1.414], [5.816, 4.977, 10.113], [9.712, 2.092, 6.368], [2.414, 7.439, 1.938], [1.293, 2.579, 8.595], [5.175, 2.56, 3.39], [4.742, 5.804, 1.675], [2.132, 4.178, 10.456], [4.875, 10.487, 5.596], [8.976, 7.067, 3.861], [2.579, 7.099, 9.19], [10.137, 9.27, 5.308], [7.318, 6.171, 1.469], [3.775, 2.626, 5.723], [0.0, 6.025, 8.801], [3.279, 4.851, 3.982], [6.767, 8.405, 4.995], [9.98, 1.074, 3.911], [8.742, 9.359, 1.04], [0.353, 9.389, 2.838], [6.647, 3.715, 1.602], [1.716, 1.169, 3.394], [5.753, 4.784, 5.148], [3.033, 1.74, 10.471], [6.776, 0.988, 2.083], [7.919, 2.82, 3.638], [5.261, 7.709, 7.885]], "Si": [[6.099, 5.178, 1.07], [6.851, 4.071, 9.165], [7.019, 4.307, 6.113], [6.651, 2.466, 2.672], [6.667, 8.381, 8.31], [0.346, 2.034, 2.996], [3.528, 0.259, 9.998], [2.612, 2.976, 9.479], [0.966, 7.336, 8.937]]}}, "run_times": ["a learned potential's quench at 7 K/ps in LAMMPS, 4 melts to a run, 4 runs (399 to 404 atoms): 3,687 to 3,873 s each on 4 vCPUs (Intel Xeon).", "a learned potential's quench of 6 small cells in LAMMPS (79 atoms): 157 s on 4 vCPUs (AMD EPYC).", "r²SCAN relaxation, 6 runs (79 to 82 atoms): 35 to 109 s each on 16 vCPUs (AMD EPYC, Intel Xeon).", "r²SCAN single point, 6 runs (79 to 82 atoms): 6 to 12 s each on 16 vCPUs (AMD EPYC).", "HSE06 single point, 6 runs (79 to 82 atoms): 14 to 19 s each on 16 vCPUs (AMD EPYC)."]}